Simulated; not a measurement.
{"material": "P-6m2 ZrTe(10-10) on Pbam PbZrO₃(001)", "family": "metals on semiconductors and insulators", "design": {"substrate": "PbZrO3", "film": "ZrTe", "fit": 1}, "method": "One abrupt interface between two stoichiometric slabs in vacuum, at 0 K, with the film strained to the substrate. Indices are on the axes of each space group's standard setting. Each crystal was relaxed beforehand in r²SCAN+rVV10 in VASP. The learned potential PET-MAD ranked its faces and endings, and with D3 chose the arrangement, and but for magnetic metals and some other magnets set the film's thinning and inner displacements and each slab's far face, which DFT holds as they are. r²SCAN+rVV10 in our DFT code (PAW, 480 eV, dipole correction) relaxed up to 6 Å on each side of the interface, and the same atoms of each slab alone, for up to three pairs of endings. The values are those of the pair with the highest work of separation less the cost of its two cuts, which is the potential's less what the bare slabs gain in DFT. Band edges are those of the unstrained bulk crystals in HSE06, plus any spin–orbit shift from r²SCAN in VASP, lined up by the atoms' potentials in each slab's middle, and followed to the interface along any field there.", "check_against_measurements": {"summary": "The barriers were compared with published measurements on 249 pairs, whatever face was measured and with a pair's two barriers related by its measured gap, and were 0.45 eV off for electrons and 0.53 for holes (root mean square), with the largest misses on wide gaps. Their differences between two substrates under one metal beat predicting none, though for electrons only narrowly without the gaps of over 5 eV, but those between two metals on one substrate didn't: they were 0.44 eV off against 0.38, though 70% of those measured at 0.2 eV or more had the right sign. The works were compared with those of 62 pairs, mostly from liquid drops on ceramics or glass and then raised by 28% (the median by which the solid metals' calculated surface energies exceed their liquids' measured surface tensions), and were 0.76 J/m² too high on average, most of all on nitrides, SiC and diamond, and their differences were worse than predicting none (1.04 against 0.54 J/m²). The dipole is unchecked. Where two metals' barriers were calculated to differ by 0.65 eV or more, the measured difference was typically a third of that, so a ranking of metals is the calculation's, and may not hold in real contacts. The 25 electron barriers that were calculated at 0.6 eV or less, with 1.5 eV or more for holes, were 0.5 eV too low on average. About a fifth of the library was added after this comparison: most of its magnets, ordered alloys and semimetals, every crystal of over 24 atoms, and those with Pr, Nd or a noble gas. Eleven electron barriers with those metals, seven of them Cr's, were then 0.77 eV off, or 0.43 without Cr on BN, which was 2.2 eV too low. Three more were stopped unfinished.", "properties": {"electron barrier": {"bar": "missed, with an error in a change of substrate of 0.63 eV, against a bar of 0.40 and 1.31 for predicting no change", "least_change_taken_as_resolved": "0.65 eV"}, "hole barrier": {"bar": "missed, with an error in a change of substrate of 0.80 eV, against a bar of 0.40 and 1.71 for predicting no change", "least_change_taken_as_resolved": "0.8 eV"}}, "failed": {"a barrier's change between two metals on one substrate": "an error of 0.44 eV, against a bar of 0.40 and 0.38 for predicting no change", "work of separation": "an error in a change of 1.04 J/m², against a bar of 0.45 and 0.54 for predicting no change"}}, "known_limit": "Against measurements of liquid metals on crystals with a gap, this method's works of separation did worse than predicting no change. They are those of ideal, clean faces, and can be many times the measured ones, above all on diamond, SiC and nitrides.", "warnings": ["Only those faces of PbZrO₃ that have small cells were tried, so it may have one of lower energy.", "Nothing tests how far the two crystals would react in time, or whether this interface could be grown. Other faces, endings or oxygen contents can give very different values."], "substrate": {"formula": "PbZrO3", "space_group": "Pbam", "lattice_lengths_A": [5.88, 11.804, 8.193], "face": "(001)", "cells_in_the_ending": 1, "outer_planes_before_relaxing": "Zr₄O₄, O₄ at 0.5 Å, Pb₄O₄ at 2.3 Å", "on_the_relaxed_bare_face": "each element's outermost atom lies at a depth of 0.0 Å for O, 0.5 Å for Zr and 1.9 Å for Pb", "hse06_gap_eV": 3.53, "r2scan_rvv10_gap_without_spin_orbit_coupling_eV": 3.12, "spin_orbit_coupling_included": true, "bare_ionisation_energy_eV": 5.96, "bare_electron_affinity_eV": 2.43}, "film": {"formula": "ZrTe", "space_group": "P-6m2", "lattice_lengths_A": [3.785, 3.785, 3.873], "face": "(10-10)", "cells_in_the_ending": 1, "outer_planes_before_relaxing": "Te, Zr at 1.1 Å", "on_the_relaxed_bare_face": "each element's outermost atom lies at a depth of 0.0 Å for Te and 1.2 Å for Zr", "note": "The lattice lengths are the unstrained crystal's, and the bare levels the strained film's.", "bare_work_function_eV": 4.7}, "fit": "9 cells of ZrTe(10-10) on 2 of PbZrO₃(001), with [1-210] along [100], in 138.8 Å² and 312 atoms; the film is strained by +3.6% and +1.6% in the plane and −2.2% along its normal", "values": {"electron_barrier_eV": 2.3, "hole_barrier_eV": 1.24, "work_of_separation_J_per_m2": 0.37, "shortest_distance_across_A": 3.13, "interface_dipole_eV": -0.03}, "standard_errors": {"electron_barrier_eV": 0.04, "hole_barrier_eV": 0.04, "interface_dipole_eV": 0.01, "shortest_distance_across_A": 0.03}, "definitions": {"electron_barrier_eV": "The substrate's conduction edge less the Fermi level.", "hole_barrier_eV": "The Fermi level less the substrate's valence edge.", "work_of_separation_J_per_m2": "The energy to part the interface into two relaxed slabs, with the film still strained.", "shortest_distance_across_A": "The shortest distance between an atom of the substrate and one of the film.", "interface_dipole_eV": "How far joining raises the film's levels against the substrate's, from where a common vacuum level puts them.", "standard_errors": "Rough allowances for tied endings, a field in a slab, charge in r²SCAN's bands or a semimetal's gap on the k-mesh. They aren't statistical, and leave out the method's own error."}, "search": ["the learned potential PET-MAD, with D3's dispersion, relaxed 30 placings of 3 pairs of endings, and has a work of separation of 0.45 J/m² for this one", "PbZrO₃ ends, before relaxing and in one cell of its face, in Zr₄O₄, O₄ at 0.5 Å, Pb₄O₄ at 2.3 Å", "ZrTe ends, before relaxing and in one cell of its face, in Te, Zr at 1.1 Å"], "other_endings": ["in the same DFT with PbZrO₃ ending in O₄, Zr₄O₄ at 0.5 Å, Pb₄O₄ at 2.4 Å, which ranks 0.00 J/m² behind: electron barrier 2.38 eV, hole barrier 1.15 eV, dipole −0.06 eV and work of separation 0.37 J/m², with a bare ionisation energy of 5.90 eV for PbZrO₃ and Te–O nearest across (its joined cell's furthest atom, of Pb, moved 0.53 Å)", "in the same DFT with PbZrO₃ ending in Pb₄O₄, Zr₄O₄ at 1.9 Å, O₄ at 2.3 Å, which ranks 0.10 J/m² behind: electron barrier 2.80 eV, hole barrier 0.74 eV, dipole +0.06 eV and work of separation 0.29 J/m², with a bare ionisation energy of 5.37 eV for PbZrO₃ and Te–Pb nearest across (its joined cell's furthest atom, of Pb, moved 0.26 Å)", "another pair of endings ties with the first, in this ranking or in the potential's alone, so its values could have come first"], "bonding": "shortest distance across 3.13 Å (Te–O, the film's atom first); contacts within 1.17 times their covalent radii and 0.7 Å of both atoms' shortest: Te–Zr 2.9 per nm² at 3.25–3.51 Å", "structure": {"cell_A": [[11.761, 0.0, 0.0], [0.0, 11.804, 0.0], [0.0, 0.0, 50.4]], "symbols": "Pb Pb Pb Pb O O O O O O O O Zr Zr Zr Zr O O O O Pb Pb Pb Pb O O O O O O O O Zr Zr Zr Zr O O O O Pb Pb Pb Pb O O O O O O O O Zr Zr Zr Zr O O O O Pb Pb Pb Pb O O O O O O O O Zr Zr Zr Zr O O O O Pb Pb Pb Pb O O O O O O O O Zr Zr Zr Zr O O O O Pb Pb Pb Pb O O O O O O O O Zr Zr Zr Zr O O O O Pb Pb Pb Pb O O O O O O O O Zr Zr Zr Zr O O O O Pb Pb Pb Pb O O O O O O O O Zr Zr Zr Zr O O O O Pb Pb Pb Pb O O O O O O O O Zr Zr Zr Zr O O O O Pb Pb Pb Pb O O O O O O O O Zr Zr Zr Zr O O O O Pb Pb Pb Pb O O O O O O O O Zr Zr Zr Zr O O O O Pb Pb Pb Pb O O O O O O O O Zr Zr Zr Zr O O O O Zr Te Zr Te Zr Te Zr Te Zr Te Zr Te Zr Te Zr Te Zr Te Zr Te Zr Te Zr Te Zr Te Zr Te Zr Te Zr Te Zr Te Zr Te Zr Te Zr Te Zr Te Zr Te Zr Te Zr Te Zr Te Zr Te Zr Te Zr Te Zr Te Zr Te Zr Te Zr Te Zr Te Zr Te Zr Te Zr Te", "substrate_atoms": 240, "positions_from_the_learned_potential_A": [[1.12, 1.36, 7.24], [4.75, 10.45, 7.26], [4.07, 4.54, 7.25], [1.8, 7.26, 7.26], [1.06, 10.87, 7.38], [4.81, 0.95, 7.38], [4.0, 6.84, 7.39], [1.88, 4.95, 7.38], [0.33, 2.7, 9.06], [5.56, 9.1, 9.06], [2.61, 8.61, 9.06], [3.27, 3.2, 9.06], [1.44, 4.42, 9.35], [4.43, 7.38, 9.35], [1.5, 10.32, 9.35], [4.38, 1.48, 9.35], [11.76, 5.9, 9.42], [2.94, 11.8, 9.42], [11.76, 11.8, 9.89], [2.94, 5.9, 9.89], [1.17, 1.44, 11.42], [4.7, 10.37, 11.43], [4.11, 4.47, 11.42], [1.76, 7.35, 11.43], [1.34, 9.96, 11.41], [4.55, 1.85, 11.41], [4.27, 7.75, 11.41], [1.61, 4.05, 11.41], [0.0, 0.0, 13.08], [2.94, 5.9, 13.08], [0.0, 5.9, 13.28], [2.94, 0.0, 13.28], [4.46, 7.37, 13.46], [1.42, 4.43, 13.46], [4.36, 1.47, 13.46], [1.52, 10.34, 13.46], [5.7, 8.99, 13.73], [0.18, 2.82, 13.73], [3.12, 3.09, 13.73], [2.76, 8.72, 13.73], [1.23, 1.52, 15.51], [4.65, 10.28, 15.51], [4.17, 4.38, 15.51], [1.71, 7.42, 15.51], [1.18, 10.69, 15.51], [4.7, 1.11, 15.51], [4.12, 7.01, 15.51], [1.76, 4.79, 15.51], [0.18, 2.82, 17.3], [5.7, 8.99, 17.3], [2.76, 8.72, 17.3], [3.12, 3.09, 17.3], [1.42, 4.43, 17.57], [4.46, 7.37, 17.57], [1.52, 10.34, 17.57], [4.36, 1.47, 17.57], [0.0, 5.9, 17.75], [2.94, 0.0, 17.75], [0.0, 0.0, 17.95], [2.94, 5.9, 17.95], [1.19, 1.45, 19.61], [4.69, 10.35, 19.61], [4.13, 4.45, 19.61], [1.75, 7.35, 19.61], [1.32, 9.95, 19.61], [4.56, 1.86, 19.61], [4.26, 7.76, 19.61], [1.62, 4.04, 19.61], [0.0, 0.0, 21.27], [2.94, 5.9, 21.27], [0.0, 5.9, 21.48], [2.94, 0.0, 21.48], [4.46, 7.37, 21.66], [1.42, 4.43, 21.66], [4.36, 1.47, 21.66], [1.52, 10.34, 21.66], [5.7, 8.99, 21.92], [0.18, 2.82, 21.92], [3.12, 3.09, 21.92], [2.76, 8.72, 21.92], [1.23, 1.52, 23.71], [4.65, 10.28, 23.71], [4.17, 4.38, 23.71], [1.71, 7.42, 23.71], [1.18, 10.69, 23.71], [4.7, 1.11, 23.71], [4.12, 7.01, 23.71], [1.76, 4.79, 23.71], [0.15, 2.85, 25.45], [5.73, 8.95, 25.45], [2.79, 8.74, 25.45], [3.1, 3.06, 25.44], [1.45, 4.42, 25.75], [4.43, 7.39, 25.77], [1.5, 10.33, 25.76], [4.38, 1.48, 25.76], [0.01, 5.9, 25.94], [2.93, 0.01, 25.83], [0.05, 0.04, 26.1], [2.97, 5.89, 26.22], [1.26, 1.23, 27.79], [4.64, 10.57, 27.82], [4.24, 4.57, 27.94], [1.6, 7.31, 28.01], [1.63, 10.25, 27.86], [4.28, 1.62, 27.86], [4.47, 7.78, 27.83], [1.53, 3.99, 27.79], [11.75, 0.0, 29.62], [2.92, 5.92, 29.4], [0.03, 5.93, 29.38], [2.93, 0.02, 30.03], [4.48, 7.48, 29.78], [1.42, 4.34, 29.71], [4.28, 1.56, 29.85], [1.6, 10.28, 29.84], [5.9, 8.83, 30.22], [11.7, 3.04, 30.02], [2.99, 3.1, 30.07], [2.85, 8.72, 30.08], [7.0, 1.36, 7.24], [10.63, 10.45, 7.26], [9.95, 4.54, 7.25], [7.69, 7.26, 7.26], [6.94, 10.87, 7.38], [10.69, 0.95, 7.38], [9.88, 6.84, 7.39], [7.76, 4.95, 7.38], [6.21, 2.7, 9.06], [11.44, 9.1, 9.06], [8.49, 8.61, 9.06], [9.15, 3.2, 9.06], [7.32, 4.42, 9.35], [10.32, 7.38, 9.35], [7.38, 10.32, 9.35], [10.26, 1.48, 9.35], [5.88, 5.9, 9.42], [8.82, 11.8, 9.42], [5.88, 11.8, 9.89], [8.82, 5.9, 9.89], [7.05, 1.44, 11.42], [10.58, 10.37, 11.43], [9.99, 4.47, 11.42], [7.64, 7.35, 11.43], [7.22, 9.96, 11.41], [10.43, 1.85, 11.41], [10.16, 7.75, 11.41], [7.49, 4.05, 11.41], [5.88, 0.0, 13.08], [8.82, 5.9, 13.08], [5.88, 5.9, 13.28], [8.82, 0.0, 13.28], [10.34, 7.37, 13.46], [7.3, 4.43, 13.46], [10.24, 1.47, 13.46], [7.4, 10.34, 13.46], [11.58, 8.99, 13.73], [6.06, 2.82, 13.73], [9.0, 3.09, 13.73], [8.64, 8.72, 13.73], [7.11, 1.52, 15.51], [10.53, 10.28, 15.51], [10.05, 4.38, 15.51], [7.59, 7.42, 15.51], [7.06, 10.69, 15.51], [10.59, 1.11, 15.51], [10.0, 7.01, 15.51], [7.64, 4.79, 15.51], [6.06, 2.82, 17.3], [11.58, 8.99, 17.3], [8.64, 8.72, 17.3], [9.0, 3.09, 17.3], [7.3, 4.43, 17.57], [10.34, 7.37, 17.57], [7.4, 10.34, 17.57], [10.24, 1.47, 17.57], [5.88, 5.9, 17.75], [8.82, 0.0, 17.75], [5.88, 0.0, 17.95], [8.82, 5.9, 17.95], [7.07, 1.45, 19.61], [10.57, 10.35, 19.61], [10.01, 4.45, 19.61], [7.63, 7.35, 19.61], [7.2, 9.95, 19.61], [10.44, 1.86, 19.61], [10.14, 7.76, 19.61], [7.5, 4.04, 19.61], [5.88, 0.0, 21.27], [8.82, 5.9, 21.27], [5.88, 5.9, 21.48], [8.82, 0.0, 21.48], [10.34, 7.37, 21.66], [7.3, 4.43, 21.66], [10.24, 1.47, 21.66], [7.4, 10.34, 21.66], [11.58, 8.99, 21.92], [6.06, 2.82, 21.92], [9.0, 3.09, 21.92], [8.64, 8.72, 21.92], [7.11, 1.52, 23.71], [10.53, 10.28, 23.71], [10.05, 4.38, 23.71], [7.59, 7.42, 23.71], [7.06, 10.69, 23.71], [10.59, 1.11, 23.71], [10.0, 7.01, 23.71], [7.64, 4.79, 23.71], [6.01, 2.85, 25.44], [11.62, 8.96, 25.46], [8.62, 8.71, 25.5], [8.98, 3.06, 25.47], [7.31, 4.4, 25.74], [10.35, 7.38, 25.73], [7.39, 10.36, 25.76], [10.24, 1.45, 25.75], [5.9, 5.93, 25.92], [8.83, 11.79, 25.86], [5.82, 11.74, 26.12], [8.82, 5.9, 26.14], [7.26, 1.43, 28.31], [10.37, 10.4, 28.25], [10.14, 4.51, 27.91], [7.54, 7.25, 27.71], [7.21, 10.01, 27.84], [10.43, 1.73, 27.82], [10.17, 7.69, 27.76], [7.31, 4.19, 27.79], [5.88, 11.79, 29.65], [8.85, 5.88, 29.43], [5.82, 5.85, 29.63], [8.81, 0.02, 29.67], [10.32, 7.42, 29.68], [7.27, 4.42, 29.74], [10.3, 1.58, 29.79], [7.34, 10.2, 29.83], [11.72, 8.9, 29.76], [5.98, 2.84, 29.91], [8.83, 2.99, 29.78], [8.87, 8.85, 29.89], [8.3, 7.98, 42.77], [10.27, 6.01, 43.16], [6.34, 7.98, 40.42], [8.3, 6.01, 39.49], [8.31, 7.97, 37.31], [10.26, 6.01, 36.24], [6.33, 7.99, 34.11], [8.29, 5.99, 32.87], [8.3, 4.04, 42.77], [10.27, 2.08, 43.16], [6.34, 4.04, 40.42], [8.3, 2.07, 39.49], [8.31, 4.05, 37.31], [10.26, 2.08, 36.29], [6.37, 4.05, 34.12], [8.31, 2.05, 32.95], [8.3, 0.11, 42.77], [10.27, 9.95, 43.16], [6.34, 0.11, 40.42], [8.3, 9.94, 39.49], [8.31, 0.1, 37.32], [10.27, 9.92, 36.26], [6.34, 0.1, 34.18], [8.28, 9.99, 32.96], [0.46, 7.98, 42.77], [2.42, 6.01, 43.16], [10.27, 7.98, 40.42], [0.46, 6.01, 39.49], [0.46, 7.97, 37.31], [2.42, 6.01, 36.26], [10.27, 7.96, 34.08], [0.48, 6.0, 32.86], [0.46, 4.04, 42.77], [2.42, 2.08, 43.16], [10.27, 4.04, 40.42], [0.46, 2.07, 39.49], [0.46, 4.05, 37.31], [2.42, 2.09, 36.29], [10.27, 4.02, 34.11], [0.48, 2.02, 32.97], [0.46, 0.11, 42.77], [2.42, 9.95, 43.16], [10.27, 0.11, 40.42], [0.46, 9.94, 39.49], [0.46, 0.1, 37.32], [2.42, 9.93, 36.3], [10.27, 0.13, 34.15], [0.49, 9.98, 32.94], [4.38, 7.98, 42.77], [6.34, 6.01, 43.16], [2.42, 7.98, 40.42], [4.38, 6.01, 39.49], [4.38, 7.97, 37.32], [6.34, 6.01, 36.26], [2.43, 8.0, 34.11], [4.38, 6.04, 32.89], [4.38, 4.04, 42.77], [6.34, 2.08, 43.16], [2.42, 4.04, 40.42], [4.38, 2.07, 39.49], [4.38, 4.05, 37.31], [6.35, 2.09, 36.29], [2.4, 4.04, 34.11], [4.41, 2.05, 33.0], [4.38, 0.11, 42.77], [6.34, 9.95, 43.16], [2.42, 0.11, 40.42], [4.38, 9.94, 39.49], [4.39, 0.11, 37.32], [6.34, 9.92, 36.3], [2.44, 0.1, 34.17], [4.39, 9.98, 32.96]], "relaxed_positions_A": [[1.12, 1.36, 7.24], [4.75, 10.45, 7.26], [4.07, 4.54, 7.25], [1.8, 7.26, 7.26], [1.06, 10.87, 7.38], [4.81, 0.95, 7.38], [4.0, 6.84, 7.39], [1.88, 4.95, 7.38], [0.33, 2.7, 9.06], [5.56, 9.1, 9.06], [2.61, 8.61, 9.06], [3.27, 3.2, 9.06], [1.44, 4.42, 9.35], [4.43, 7.38, 9.35], [1.5, 10.32, 9.35], [4.38, 1.48, 9.35], [11.76, 5.9, 9.42], [2.94, 11.8, 9.42], [11.76, 11.8, 9.89], [2.94, 5.9, 9.89], [1.17, 1.44, 11.42], [4.7, 10.37, 11.43], [4.11, 4.47, 11.42], [1.76, 7.35, 11.43], [1.34, 9.96, 11.41], [4.55, 1.85, 11.41], [4.27, 7.75, 11.41], [1.61, 4.05, 11.41], [0.0, 0.0, 13.08], [2.94, 5.9, 13.08], [0.0, 5.9, 13.28], [2.94, 0.0, 13.28], [4.46, 7.37, 13.46], [1.42, 4.43, 13.46], [4.36, 1.47, 13.46], [1.52, 10.34, 13.46], [5.7, 8.99, 13.73], [0.18, 2.82, 13.73], [3.12, 3.09, 13.73], [2.76, 8.72, 13.73], [1.23, 1.52, 15.51], [4.65, 10.28, 15.51], [4.17, 4.38, 15.51], [1.71, 7.42, 15.51], [1.18, 10.69, 15.51], [4.7, 1.11, 15.51], [4.12, 7.01, 15.51], [1.76, 4.79, 15.51], [0.18, 2.82, 17.3], [5.7, 8.99, 17.3], [2.76, 8.72, 17.3], [3.12, 3.09, 17.3], [1.42, 4.43, 17.57], [4.46, 7.37, 17.57], [1.52, 10.34, 17.57], [4.36, 1.47, 17.57], [0.0, 5.9, 17.75], [2.94, 0.0, 17.75], [0.0, 0.0, 17.95], [2.94, 5.9, 17.95], [1.19, 1.45, 19.61], [4.69, 10.35, 19.61], [4.13, 4.45, 19.61], [1.75, 7.35, 19.61], [1.32, 9.95, 19.61], [4.56, 1.86, 19.61], [4.26, 7.76, 19.61], [1.62, 4.04, 19.61], [0.0, 0.0, 21.27], [2.94, 5.9, 21.27], [0.0, 5.9, 21.48], [2.94, 0.0, 21.48], [4.46, 7.37, 21.66], [1.42, 4.43, 21.66], [4.36, 1.47, 21.66], [1.52, 10.34, 21.66], [5.7, 8.99, 21.92], [0.18, 2.82, 21.92], [3.12, 3.09, 21.92], [2.76, 8.72, 21.92], [1.23, 1.52, 23.71], [4.65, 10.28, 23.71], [4.17, 4.38, 23.71], [1.71, 7.42, 23.71], [1.18, 10.69, 23.71], [4.7, 1.11, 23.71], [4.12, 7.01, 23.71], [1.76, 4.79, 23.71], [0.24, 2.77, 25.58], [5.74, 8.93, 25.44], [2.81, 8.78, 25.47], [3.1, 3.05, 25.46], [1.47, 4.46, 25.75], [4.4, 7.39, 25.76], [1.48, 10.32, 25.75], [4.39, 1.49, 25.75], [-0.05, 5.83, 25.92], [2.84, 0.1, 25.82], [-0.01, -0.01, 26.08], [3.01, 5.86, 26.18], [1.32, 1.37, 27.5], [4.62, 10.57, 27.81], [4.22, 4.6, 27.97], [1.55, 7.44, 28.27], [1.64, 10.33, 27.87], [4.2, 1.56, 27.88], [4.55, 7.78, 27.84], [1.56, 4.01, 27.81], [11.68, -0.05, 29.79], [2.95, 5.93, 29.48], [0.08, 5.98, 29.53], [2.94, 0.03, 30.25], [4.51, 7.48, 29.78], [1.42, 4.34, 29.72], [4.26, 1.57, 29.85], [1.58, 10.39, 29.84], [5.92, 8.81, 30.36], [11.69, 3.05, 30.13], [2.99, 3.11, 30.17], [2.84, 8.72, 30.04], [7.0, 1.36, 7.24], [10.63, 10.45, 7.26], [9.95, 4.54, 7.25], [7.69, 7.26, 7.26], [6.94, 10.87, 7.38], [10.69, 0.95, 7.38], [9.88, 6.84, 7.39], [7.76, 4.95, 7.38], [6.21, 2.7, 9.06], [11.44, 9.1, 9.06], [8.49, 8.61, 9.06], [9.15, 3.2, 9.06], [7.32, 4.42, 9.35], [10.32, 7.38, 9.35], [7.38, 10.32, 9.35], [10.26, 1.48, 9.35], [5.88, 5.9, 9.42], [8.82, 11.8, 9.42], [5.88, 11.8, 9.89], [8.82, 5.9, 9.89], [7.05, 1.44, 11.42], [10.58, 10.37, 11.43], [9.99, 4.47, 11.42], [7.64, 7.35, 11.43], [7.22, 9.96, 11.41], [10.43, 1.85, 11.41], [10.16, 7.75, 11.41], [7.49, 4.05, 11.41], [5.88, 0.0, 13.08], [8.82, 5.9, 13.08], [5.88, 5.9, 13.28], [8.82, 0.0, 13.28], [10.34, 7.37, 13.46], [7.3, 4.43, 13.46], [10.24, 1.47, 13.46], [7.4, 10.34, 13.46], [11.58, 8.99, 13.73], [6.06, 2.82, 13.73], [9.0, 3.09, 13.73], [8.64, 8.72, 13.73], [7.11, 1.52, 15.51], [10.53, 10.28, 15.51], [10.05, 4.38, 15.51], [7.59, 7.42, 15.51], [7.06, 10.69, 15.51], [10.59, 1.11, 15.51], [10.0, 7.01, 15.51], [7.64, 4.79, 15.51], [6.06, 2.82, 17.3], [11.58, 8.99, 17.3], [8.64, 8.72, 17.3], [9.0, 3.09, 17.3], [7.3, 4.43, 17.57], [10.34, 7.37, 17.57], [7.4, 10.34, 17.57], [10.24, 1.47, 17.57], [5.88, 5.9, 17.75], [8.82, 0.0, 17.75], [5.88, 0.0, 17.95], [8.82, 5.9, 17.95], [7.07, 1.45, 19.61], [10.57, 10.35, 19.61], [10.01, 4.45, 19.61], [7.63, 7.35, 19.61], [7.2, 9.95, 19.61], [10.44, 1.86, 19.61], [10.14, 7.76, 19.61], [7.5, 4.04, 19.61], [5.88, 0.0, 21.27], [8.82, 5.9, 21.27], [5.88, 5.9, 21.48], [8.82, 0.0, 21.48], [10.34, 7.37, 21.66], [7.3, 4.43, 21.66], [10.24, 1.47, 21.66], [7.4, 10.34, 21.66], [11.58, 8.99, 21.92], [6.06, 2.82, 21.92], [9.0, 3.09, 21.92], [8.64, 8.72, 21.92], [7.11, 1.52, 23.71], [10.53, 10.28, 23.71], [10.05, 4.38, 23.71], [7.59, 7.42, 23.71], [7.06, 10.69, 23.71], [10.59, 1.11, 23.71], [10.0, 7.01, 23.71], [7.64, 4.79, 23.71], [6.01, 2.84, 25.46], [11.64, 8.94, 25.46], [8.6, 8.68, 25.56], [9.01, 3.09, 25.51], [7.3, 4.4, 25.72], [10.36, 7.37, 25.72], [7.36, 10.35, 25.75], [10.22, 1.41, 25.74], [5.95, 5.97, 25.95], [8.78, 11.8, 25.86], [5.77, 11.71, 26.11], [8.83, 5.87, 26.14], [7.29, 1.43, 28.39], [10.37, 10.38, 28.33], [10.1, 4.53, 27.77], [7.47, 7.27, 27.59], [7.14, 9.97, 27.86], [10.41, 1.73, 27.82], [10.19, 7.64, 27.76], [7.38, 4.17, 27.79], [5.86, 11.77, 29.68], [8.87, 5.84, 29.53], [5.82, 5.85, 29.67], [8.78, 0.0, 29.7], [10.27, 7.38, 29.68], [7.3, 4.42, 29.72], [10.34, 1.59, 29.77], [7.32, 10.19, 29.82], [11.76, 8.87, 29.76], [5.95, 2.84, 29.94], [8.77, 2.91, 29.88], [8.91, 8.9, 29.95], [8.32, 7.97, 42.8], [10.28, 6.0, 43.19], [6.36, 7.96, 40.45], [8.32, 6.0, 39.52], [8.32, 7.96, 37.34], [10.28, 5.99, 36.3], [6.33, 7.99, 34.13], [8.31, 5.99, 32.95], [8.32, 4.03, 42.8], [10.28, 2.07, 43.19], [6.36, 4.03, 40.45], [8.32, 2.06, 39.52], [8.31, 4.03, 37.34], [10.28, 2.07, 36.33], [6.38, 4.02, 34.16], [8.31, 2.03, 33.01], [8.32, 0.1, 42.8], [10.28, 9.94, 43.19], [6.36, 0.09, 40.45], [8.32, 9.93, 39.52], [8.32, 0.09, 37.35], [10.28, 9.93, 36.31], [6.35, 0.08, 34.2], [8.31, 9.97, 33.03], [0.48, 7.97, 42.8], [2.44, 6.0, 43.19], [10.28, 7.96, 40.45], [0.48, 6.0, 39.52], [0.47, 7.96, 37.34], [2.44, 6.0, 36.29], [10.28, 7.96, 34.15], [0.48, 5.99, 32.96], [0.48, 4.03, 42.8], [2.44, 2.07, 43.19], [10.28, 4.03, 40.45], [0.48, 2.06, 39.52], [0.48, 4.03, 37.34], [2.44, 2.06, 36.32], [10.28, 4.0, 34.16], [0.49, 2.02, 33.03], [0.48, 0.1, 42.8], [2.44, 9.94, 43.19], [10.28, 0.09, 40.45], [0.48, 9.93, 39.52], [0.48, 0.09, 37.35], [2.44, 9.93, 36.32], [10.29, 0.11, 34.18], [0.48, 9.94, 33.01], [4.4, 7.97, 42.8], [6.36, 6.0, 43.19], [2.44, 7.96, 40.45], [4.4, 6.0, 39.52], [4.39, 7.96, 37.34], [6.35, 6.01, 36.29], [2.46, 7.98, 34.14], [4.39, 6.0, 32.95], [4.4, 4.03, 42.8], [6.36, 2.07, 43.19], [2.44, 4.03, 40.45], [4.4, 2.06, 39.52], [4.4, 4.03, 37.34], [6.36, 2.06, 36.33], [2.43, 4.01, 34.15], [4.42, 2.04, 33.06], [4.4, 0.1, 42.8], [6.36, 9.94, 43.19], [2.44, 0.09, 40.45], [4.4, 9.93, 39.52], [4.4, 0.09, 37.36], [6.36, 9.92, 36.33], [2.44, 0.09, 34.17], [4.39, 9.97, 33.01]], "largest_force_eV_per_A": 0.07}, "run_times": ["structure search with the learned potential PET-MAD and D3 (312 atoms): 839 s on 16 vCPUs (AMD EPYC).", "r²SCAN+rVV10 potentials and edges of a bulk crystal in our DFT code (40 atoms): 16 s on 16 vCPUs (Intel Xeon).", "HSE06 band edges of a bulk crystal in our DFT code (40 atoms): 50 s on 60 vCPUs (AMD EPYC).", "r²SCAN+rVV10 relaxation of a slab in our DFT code, 8 runs (72 to 312 atoms): 96 to 4,049 s each on 16 vCPUs (AMD EPYC, Intel Xeon).", "r²SCAN+rVV10 single point of a slab in our DFT code, 5 runs (240 to 312 atoms): 144 to 1,040 s each on 60 vCPUs (AMD EPYC, Intel Xeon).", "r²SCAN+rVV10 single point of a slab in our DFT code, 2 runs (72 to 240 atoms): 84 to 314 s each on 16 vCPUs (AMD EPYC)."]}